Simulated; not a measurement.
{"property": "wetting of a surface by a metal: the energies of its first pseudomorphic layers", "metal": "Pt", "substrate": "Al(110)", "series": ["Whole layers on Al(110), by the metal", "Whole layers of Pt, by the substrate"], "slab": "The slab was cut from the bulk crystal, and its lowest 3 atoms are held. Its cell has 11 atoms.", "method": "Plane-wave PAW DFT, with a dipole correction, a 17×12 k-mesh shifted off Γ and 0.15 eV of Gaussian smearing, from which the energies are extrapolated to none. r²SCAN+rVV10 (cutoff 570 eV) chose the structures. PBEsol (420 eV), rev-vdW-DF2 (420 eV) and RPBE (420 eV) relaxed those again wherever they give a value, with no wider search. Each of these has its own lattice constant. In the DFT code each final energy had a search for lower electronic states with collinear spins, which doesn't try every magnetic order. There is no spin–orbit, zero-point or thermal term, and no vibrations were calculated. The free atom is in each method's lowest state, which needn't be the real atom's.", "search": "Each layer has one atom in the face's smallest cell. It was relaxed from each deep hollow of the best stack so far. The stacks of two and three were also built whole on the clean slab, with each layer in either of its two deepest places, and relaxed. Each method then relaxed the best again from a shifted start with no symmetry, while the other places may be saddles. The face's smallest cell allows nothing with a longer period, such as a slightly denser or looser layer, a dislocation, a ripple, or an alloy or antiferromagnetic order within a layer, any of which could lie lower. The clean face is unreconstructed too, which favours wetting where the real one reconstructs.", "definitions": "A layer's energy is the best stack's with it less the best without it, for each atom, over the unstrained bulk metal. If the first is negative, a whole layer is lower than large islands on this bare surface, so the metal wets it in equilibrium. If it's positive, this pseudomorphic layer alone doesn't wet.", "known_errors": "This method missed our own mark against measurements. In r²SCAN+rVV10 the first layer's sign gave the observed growth in 29 of 35 pairs, and wrongly said 'wets' in 1 and 'does not wet' in 5, while guessing that metals alone are wetted gets 29. Most of the latter misses are cobalt's. Real growth needn't be in equilibrium, and no nitride or carbide was among those pairs. On twelve of their own faces, metals' layers, which should be zero, were within 0.04 eV of it (about 1% of their cohesive energies). The smallest cell can hold a layer that isn't stable. ", "doubts": ["Some of these results are doubtful; see the notes after them."], "layers'_energies_over_the_bulk_metal_eV": {"layer 3": {"r²SCAN+rVV10": 0.04, "PBEsol": -0.05, "rev-vdW-DF2": -0.04, "RPBE": 0.0}}, "agreement_on_the_sign": {"layer 1": "all 4 methods agree", "layer 3": "too close to tell, as a value is within 0.04 eV of zero"}, "whole_stack_of_2_over_the_bulk_metal_for_each_cell_eV": {"r²SCAN+rVV10": -1.14, "PBEsol": -1.08, "rev-vdW-DF2": -1.1, "RPBE": -1.39}, "free_atom's_unpaired_electrons": {"r²SCAN+rVV10": 2.0, "PBEsol": 2.0, "rev-vdW-DF2": 2.0, "RPBE": 2.0}, "bulk_metal_cohesive_energy_eV": {"r²SCAN+rVV10": 6.11, "PBEsol": 6.41, "rev-vdW-DF2": 5.9, "RPBE": 4.83}, "in_r²SCAN+rVV10": {"surface_cell_ang": [[2.821, 0.0], [0.0, 3.99]], "bulk_metal": "fcc, with a = 3.926 Å", "principal_strains_of_the_layers_percent": {"against its own fcc (110)": [1.6, 1.6]}, "clean_slab": {"work_function_eV": 4.1}, "with 1 layer": {"neighbours_beneath_from_the_first_layer_up": ["4 Al at 2.49 Å and 2 Al at 2.54 Å"], "bader_charges_from_the_first_layer_up_e": [-2.82], "Hirshfeld_moments_from_the_first_layer_up_muB": [0.0], "top_layer's_d_band_centre_within_-10_to_8_eV_of_the_Fermi_level_eV": -3.9, "work_function_eV": 4.11, "atoms_ang": ["Al 0.000 0.000 2.000", "Al 1.410 1.995 3.410", "Al 0.000 0.000 4.821", "Al 1.411 1.995 6.202", "Al 0.000 0.000 7.636", "Al 1.411 1.995 9.051", "Al 0.000 0.000 10.488", "Al 1.411 1.994 11.847", "Al 0.001 0.000 13.272", "Al 1.411 1.994 14.633", "Al 1.411 -0.001 17.252", "Pt 0.001 1.994 16.748"]}, "with 2 layers": {"neighbours_beneath_from_the_first_layer_up": ["1 Al at 2.46 Å and 4 Al at 2.60 Å, and straight above Al at a depth of 2.46 Å", "1 Al at 2.38 Å, and straight above Al at a depth of 2.38 Å"], "Hirshfeld_moments_from_the_first_layer_up_muB": [0.0, 0.0], "top_layer's_d_band_centre_within_-10_to_8_eV_of_the_Fermi_level_eV": -1.96, "work_function_eV": 5.15, "atoms_ang": ["Al 0.000 0.000 2.000", "Al 1.410 1.995 3.410", "Al 0.000 0.000 4.821", "Al 1.410 1.995 6.220", "Al 0.000 0.000 7.640", "Al 1.410 1.995 9.062", "Al 0.000 0.000 10.480", "Al 1.410 1.995 11.866", "Al 0.000 0.000 13.324", "Al 1.410 1.995 14.649", "Al 0.000 0.000 16.218", "Pt 1.410 1.995 17.107", "Pt 2.821 3.990 18.598"]}, "with 3 layers": {"neighbours_beneath_from_the_first_layer_up": ["1 Al at 2.46 Å and 4 Al at 2.57 Å, and straight above Al at a depth of 2.46 Å", "1 Al at 2.56 Å, and straight above Al at a depth of 2.56 Å", "4 Pt at 2.65 Å and 1 Pt at 2.78 Å, and straight above Pt at a depth of 2.78 Å"], "bader_charges_from_the_first_layer_up_e": [-0.29, -0.08], "Hirshfeld_moments_from_the_first_layer_up_muB": [0.0, 0.0, 0.0], "top_layer's_d_band_centre_within_-10_to_8_eV_of_the_Fermi_level_eV": -2.21, "work_function_eV": 5.55, "atoms_ang": ["Al 0.000 0.000 2.000", "Al 1.410 1.995 3.410", "Al 0.000 0.000 4.821", "Al 1.410 1.995 6.219", "Al 0.000 0.001 7.644", "Al 1.410 1.996 9.061", "Al 0.000 0.002 10.486", "Al 1.410 1.997 11.861", "Al 0.000 0.003 13.333", "Al 1.410 1.998 14.643", "Al 0.000 0.005 16.295", "Pt 1.410 2.000 17.098", "Pt 2.821 3.996 18.851", "Pt 4.232 5.990 19.877"]}}, "notes_on_the_results": {"doubts": ["The program questioned the state or energy of the free atom in PBEsol (fractionally_occupied_shell) and the free atom in rev-vdW-DF2 (fractionally_occupied_shell).", "In r²SCAN+rVV10, PBEsol, rev-vdW-DF2 and RPBE the substrate is intact under the stack of 2, but torn under that of 1, so layer 2's energy isn't given there. The whole stack's is.", "With the stack of 3, a layer moved from r²SCAN+rVV10's structure by 1.0 Å in PBEsol and 0.9 Å in rev-vdW-DF2, so that energy is of another structure, which also affects any that is counted from it.", "Under the stack of 1 an atom of the substrate moved by 1.9 Å in r²SCAN+rVV10, 1.8 Å in PBEsol, 1.8 Å in rev-vdW-DF2 and 1.9 Å in RPBE, so the energy there includes a change of the substrate itself.", "A stack of 2 under which the substrate had torn or sheared, by over 0.8 Å, was 2.44 eV lower in r²SCAN+rVV10, and was set aside.", "Under the stack of 3 an atom of the substrate moved by 0.4 Å in PBEsol and 0.5 Å in rev-vdW-DF2, so the energy there includes a change of the substrate itself.", "A stack of 3 under which the substrate had torn or sheared, by over 0.8 Å, was 4.26 eV lower in r²SCAN+rVV10, and was set aside."]}, "run_times": ["r²SCAN+rVV10 relaxation of a bulk metal in the DFT code, 2 runs (1 atoms): 7 to 10 s each on 8 vCPUs (AMD EPYC).", "r²SCAN+rVV10 relaxation of a clean slab (11 atoms): 31 s on 16 vCPUs (AMD EPYC).", "r²SCAN+rVV10 relaxation of whole layers, with the search for lower states, in the DFT code, 29 runs (12 to 14 atoms): 79 to 666 s each on 8 vCPUs (AMD EPYC, AMD EPYC 9755, Intel Xeon).", "r²SCAN+rVV10 relaxation of whole layers from a shifted start, with no symmetry, in the DFT code, 8 runs (12 to 14 atoms): 48 to 198 s each on 8 vCPUs (AMD EPYC).", "PBEsol relaxation of a bulk metal in the DFT code, 2 runs (1 atoms): 5 to 7 s each on 8 vCPUs (AMD EPYC).", "PBEsol relaxation of a clean slab (11 atoms): 8 s on 16 vCPUs (AMD EPYC).", "PBEsol relaxation of whole layers, with the search for lower states, in the DFT code, 11 runs (12 to 14 atoms): 42 to 300 s each on 8 vCPUs (AMD EPYC, Intel Xeon).", "PBEsol relaxation of whole layers from a shifted start, with no symmetry, in the DFT code, 8 runs (12 to 14 atoms): 24 to 308 s each on 8 vCPUs (AMD EPYC, Intel Xeon).", "rev-vdW-DF2 relaxation of a bulk metal in the DFT code, 2 runs (1 atoms): 6 to 9 s each on 8 vCPUs (AMD EPYC).", "rev-vdW-DF2 relaxation of a clean slab (11 atoms): 10 s on 16 vCPUs (AMD EPYC).", "rev-vdW-DF2 relaxation of whole layers, with the search for lower states, in the DFT code, 10 runs (12 to 14 atoms): 40 to 217 s each on 8 vCPUs (AMD EPYC, Intel Xeon).", "rev-vdW-DF2 relaxation of whole layers from a shifted start, with no symmetry, in the DFT code, 8 runs (12 to 14 atoms): 27 to 224 s each on 8 vCPUs (AMD EPYC).", "RPBE relaxation of a bulk metal in the DFT code, 2 runs (1 atoms): 6 to 8 s each on 8 vCPUs (AMD EPYC).", "RPBE relaxation of a clean slab (11 atoms): 8 s on 16 vCPUs (AMD EPYC).", "RPBE relaxation of whole layers, with the search for lower states, in the DFT code, 9 runs (12 to 14 atoms): 32 to 130 s each on 8 vCPUs (AMD EPYC, Intel Xeon).", "RPBE relaxation of whole layers from a shifted start, with no symmetry, in the DFT code, 8 runs (12 to 14 atoms): 22 to 162 s each on 8 vCPUs (AMD EPYC, Intel Xeon).", "r²SCAN+rVV10 single point of a clean slab, with the search for lower states, in the DFT code (11 atoms): 44 s on 16 vCPUs (AMD EPYC).", "r²SCAN+rVV10 states of a free atom in the DFT code (1 atoms): 323 s on 8 vCPUs (AMD EPYC).", "PBEsol single point of a clean slab, with the search for lower states, in the DFT code (11 atoms): 23 s on 16 vCPUs (AMD EPYC).", "PBEsol states of a free atom in the DFT code (1 atoms): 16 s on 8 vCPUs (AMD EPYC).", "rev-vdW-DF2 single point of a clean slab, with the search for lower states, in the DFT code (11 atoms): 26 s on 16 vCPUs (AMD EPYC).", "rev-vdW-DF2 states of a free atom in the DFT code (1 atoms): 41 s on 8 vCPUs (AMD EPYC).", "RPBE single point of a clean slab, with the search for lower states, in the DFT code (11 atoms): 24 s on 16 vCPUs (AMD EPYC).", "RPBE states of a free atom in the DFT code (1 atoms): 24 s on 8 vCPUs (AMD EPYC)."]}